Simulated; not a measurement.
{"material": "Cmcm ZrSi₂(010) on Cmcm Gd₃NbO₇(010)", "family": "metals on semiconductors and insulators", "design": {"substrate": "Gd3NbO7", "film": "ZrSi2", "fit": 1}, "method": "One abrupt interface between two stoichiometric slabs in vacuum, at 0 K, with the film strained to the substrate. Indices are on the axes of each space group's standard setting. Each crystal was relaxed beforehand in r²SCAN+rVV10 in VASP. The learned potential PET-MAD ranked its faces and endings, and with D3 chose the arrangement, and but for magnetic metals and some other magnets set the film's thinning and inner displacements and each slab's far face, which DFT holds as they are. r²SCAN+rVV10 in our DFT code (PAW, 480 eV, dipole correction) relaxed up to 6 Å on each side of the interface, and the same atoms of each slab alone, for up to three pairs of endings. The values are those of the pair with the highest work of separation less the cost of its two cuts, which is the potential's less what the bare slabs gain in DFT. Band edges are those of the unstrained bulk crystals in HSE06, plus any spin–orbit shift from r²SCAN in VASP, lined up by the atoms' potentials in each slab's middle, and followed to the interface along any field there.", "check_against_measurements": {"summary": "The barriers were compared with published measurements on 249 pairs, whatever face was measured and with a pair's two barriers related by its measured gap, and were 0.45 eV off for electrons and 0.53 for holes (root mean square), with the largest misses on wide gaps. Their differences between two substrates under one metal beat predicting none, though for electrons only narrowly without the gaps of over 5 eV, but those between two metals on one substrate didn't: they were 0.44 eV off against 0.38, though 70% of those measured at 0.2 eV or more had the right sign. The works were compared with those of 62 pairs, mostly from liquid drops on ceramics or glass and then raised by 28% (the median by which the solid metals' calculated surface energies exceed their liquids' measured surface tensions), and were 0.76 J/m² too high on average, most of all on nitrides, SiC and diamond, and their differences were worse than predicting none (1.04 against 0.54 J/m²). The dipole is unchecked. Where two metals' barriers were calculated to differ by 0.65 eV or more, the measured difference was typically a third of that, so a ranking of metals is the calculation's, and may not hold in real contacts. The 25 electron barriers that were calculated at 0.6 eV or less, with 1.5 eV or more for holes, were 0.5 eV too low on average. About a fifth of the library was added after this comparison: most of its magnets, ordered alloys and semimetals, every crystal of over 24 atoms, and those with Pr, Nd or a noble gas. Eleven electron barriers with those metals, seven of them Cr's, were then 0.77 eV off, or 0.43 without Cr on BN, which was 2.2 eV too low. Three more were stopped unfinished.", "properties": {"electron barrier": {"bar": "missed, with an error in a change of substrate of 0.63 eV, against a bar of 0.40 and 1.31 for predicting no change", "least_change_taken_as_resolved": "0.65 eV"}, "hole barrier": {"bar": "missed, with an error in a change of substrate of 0.80 eV, against a bar of 0.40 and 1.71 for predicting no change", "least_change_taken_as_resolved": "0.8 eV"}}, "failed": {"a barrier's change between two metals on one substrate": "an error of 0.44 eV, against a bar of 0.40 and 0.38 for predicting no change", "work of separation": "an error in a change of 1.04 J/m², against a bar of 0.45 and 0.54 for predicting no change"}}, "known_limit": "Against measurements of liquid metals on crystals with a gap, this method's works of separation did worse than predicting no change. They are those of ideal, clean faces, and can be many times the measured ones, above all on diamond, SiC and nitrides. Where our DFT code holds a lanthanide's 4f shell in the core, it uses pslibrary's PAW files with an added f projector. That projector was set by agreement with VASP, so a repeat in VASP isn't wholly independent.", "warnings": ["The 4f electrons of Gd are held in the core, as for a trivalent atom, by pslibrary's PAW files with an added f projector that was set by agreement with VASP.", "Nothing tests how far the two crystals would react in time, or whether this interface could be grown. Other faces, endings or oxygen contents can give very different values."], "caution": "Some of these results are doubtful; see the notes after them.", "substrate": {"formula": "Gd3NbO7", "space_group": "Cmcm", "lattice_lengths_A": [7.429, 10.543, 7.512], "face": "(010)", "cells_in_the_ending": 1, "outer_planes_before_relaxing": "O, Gd₂ at 1.4 Å, O₅ at 2.5 Å (the cut goes through a plane of O₆, and leaves it partly filled, with O)", "on_the_relaxed_bare_face": "each element's outermost atom lies at a depth of 0.0 Å for O, 1.3 Å for Gd and 3.6 Å for Nb", "hse06_gap_eV": 4.26, "r2scan_rvv10_gap_without_spin_orbit_coupling_eV": 3.24, "spin_orbit_coupling_included": true, "bare_ionisation_energy_eV": 6.92, "bare_electron_affinity_eV": 2.66}, "film": {"formula": "ZrSi2", "space_group": "Cmcm", "lattice_lengths_A": [3.682, 14.811, 3.664], "face": "(010)", "cells_in_the_ending": 1, "outer_planes_before_relaxing": "Si₂, Zr at 2.1 Å, Si at 2.9 Å", "on_the_relaxed_bare_face": "each element's outermost atom lies at a depth of 0.0 Å for Si and 2.3 Å for Zr", "note": "The lattice lengths are the unstrained crystal's, and the bare levels the strained film's.", "bare_work_function_eV": 5.43}, "fit": "4 cells of ZrSi₂(010) on 1 of Gd₃NbO₇(010), with [001] along [100], in 55.8 Å² and 136 atoms; the film is strained by +2.0% and +1.4% in the plane and −1.1% along its normal", "values": {"electron_barrier_eV": 1.85, "hole_barrier_eV": 2.41, "work_of_separation_J_per_m2": 1.5, "shortest_distance_across_A": 1.62, "interface_dipole_eV": 0.92}, "standard_errors": {}, "definitions": {"electron_barrier_eV": "The substrate's conduction edge less the Fermi level.", "hole_barrier_eV": "The Fermi level less the substrate's valence edge.", "work_of_separation_J_per_m2": "The energy to part the interface into two relaxed slabs, with the film still strained.", "shortest_distance_across_A": "The shortest distance between an atom of the substrate and one of the film.", "interface_dipole_eV": "How far joining raises the film's levels against the substrate's, from where a common vacuum level puts them."}, "search": ["the learned potential PET-MAD, with D3's dispersion, relaxed 30 placings of 3 pairs of endings, and has a work of separation of 1.40 J/m² for this one", "Gd₃NbO₇ ends, before relaxing and in one cell of its face, in O, Gd₂ at 1.4 Å, O₅ at 2.5 Å (the cut goes through a plane of O₆, and leaves it partly filled, with O)", "ZrSi₂ ends, before relaxing and in one cell of its face, in Si₂, Zr at 2.1 Å, Si at 2.9 Å", "the potential has no spin, and was given Y in place of Gd"], "other_endings": ["in the same DFT with ZrSi₂ ending in Si, Zr at 0.8 Å, Si₂ at 2.9 Å, which ranks 0.26 J/m² behind: electron barrier 1.08 eV, hole barrier 3.18 eV, dipole +0.47 eV and work of separation 1.11 J/m², with a bare work function of 4.21 eV for ZrSi₂ and Si–O nearest across (its joined cell's furthest atom, of Si, moved 0.47 Å)", "in the same DFT with ZrSi₂ ending in Zr, Si at 0.8 Å, Si at 2.3 Å, which ranks 0.27 J/m² behind: electron barrier 0.96 eV, hole barrier 3.30 eV, dipole +0.40 eV and work of separation 1.15 J/m², with a bare work function of 4.02 eV for ZrSi₂ and Zr–O nearest across (its joined cell's furthest atom, of Si, moved 0.34 Å; less sure, for a rearranged bare slab)"], "bonding": "shortest distance across 1.62 Å (Si–O, the film's atom first); contacts within 1.17 times their covalent radii and 0.7 Å of both atoms' shortest: Si–O 1.8 per nm² at 1.62 Å, Si–Gd 7.2 per nm² at 3.14–3.44 Å", "structure": {"cell_A": [[7.429, 0.0, 0.0], [0.0, 7.512, 0.0], [0.0, 0.0, 50.4]], "symbols": "O Gd Gd O O O O O O Gd Gd Nb Nb O O O O O O O Gd Gd Gd Gd O O O O O O O Gd Gd Nb Nb O O O O O O O Gd Gd Gd Gd O O O O O O O Gd Gd Nb Nb O O O O O O O Gd Gd Gd Gd O O O O O O O Gd Gd Nb Nb O O O O O O Gd Gd O Zr Si Si Zr Si Si Zr Si Si Zr Si Si Zr Si Si Zr Si Si Zr Si Si Zr Si Si Zr Si Si Zr Si Si Zr Si Si Zr Si Si Zr Si Si Zr Si Si Zr Si Si Zr Si Si", "substrate_atoms": 88, "positions_from_the_learned_potential_A": [[7.34, 5.63, 6.94], [5.76, 5.65, 8.27], [1.55, 5.61, 8.2], [3.64, 5.62, 8.97], [5.79, 0.14, 9.3], [5.8, 3.64, 9.26], [1.54, 0.11, 9.2], [1.53, 3.6, 9.22], [7.4, 5.63, 9.85], [3.73, 3.89, 10.52], [3.46, 7.41, 10.47], [7.41, 3.69, 10.38], [7.36, 0.06, 10.4], [7.43, 1.88, 11.16], [1.55, 7.33, 11.76], [1.43, 4.0, 11.79], [6.2, 7.24, 11.91], [5.97, 3.97, 11.81], [3.72, 1.88, 11.57], [3.73, 5.66, 11.83], [1.72, 1.89, 12.87], [5.71, 1.87, 12.86], [1.94, 5.66, 13.22], [5.48, 5.61, 13.25], [0.0, 1.88, 14.24], [0.0, 5.63, 14.31], [2.26, 0.24, 14.37], [2.26, 3.52, 14.37], [5.17, 0.24, 14.37], [5.17, 3.52, 14.37], [3.71, 5.63, 14.97], [0.0, 3.76, 15.67], [0.0, 0.0, 15.67], [3.71, 3.76, 15.67], [3.71, 0.0, 15.67], [3.71, 1.88, 16.37], [5.17, 7.27, 16.98], [5.17, 3.99, 16.98], [2.26, 7.27, 16.98], [2.26, 3.99, 16.98], [0.0, 1.88, 17.04], [0.0, 5.63, 17.11], [5.44, 1.88, 18.12], [1.99, 1.88, 18.12], [5.7, 5.63, 18.5], [1.72, 5.63, 18.5], [3.71, 1.88, 19.51], [3.71, 5.63, 19.58], [5.97, 0.24, 19.64], [5.97, 3.52, 19.64], [1.46, 0.24, 19.64], [1.46, 3.52, 19.64], [0.0, 5.63, 20.25], [3.71, 3.76, 20.94], [3.71, 0.0, 20.94], [0.0, 3.76, 20.94], [0.0, 0.0, 20.94], [0.0, 1.88, 21.64], [1.46, 7.27, 22.25], [1.46, 3.99, 22.25], [5.97, 7.27, 22.25], [5.97, 3.99, 22.25], [3.71, 1.88, 22.31], [3.71, 5.63, 22.38], [1.77, 1.86, 23.34], [5.65, 1.91, 23.39], [2.0, 5.61, 23.74], [5.42, 5.65, 23.76], [0.02, 1.93, 24.7], [0.0, 5.63, 24.99], [2.19, 0.21, 24.83], [2.5, 3.47, 24.73], [5.11, 0.28, 24.9], [5.23, 3.57, 24.84], [3.7, 5.65, 25.51], [7.16, 3.66, 26.07], [0.23, 0.14, 25.98], [3.64, 3.8, 26.25], [3.74, 7.45, 26.31], [3.68, 1.88, 26.88], [5.12, 7.33, 27.57], [5.29, 3.86, 27.39], [2.07, 7.44, 27.4], [2.03, 3.89, 27.31], [7.36, 1.84, 27.45], [5.41, 1.87, 28.43], [1.9, 1.92, 28.39], [3.65, 2.56, 29.64], [7.37, 0.83, 43.46], [5.52, 6.46, 43.15], [7.38, 6.46, 41.46], [5.52, 0.83, 40.58], [5.52, 6.46, 38.49], [7.38, 0.83, 38.48], [7.38, 6.46, 36.36], [5.52, 0.83, 35.59], [7.38, 4.57, 34.06], [5.52, 6.46, 33.37], [5.65, 4.69, 31.19], [7.37, 6.49, 31.22], [7.37, 4.59, 43.46], [5.52, 2.71, 43.15], [7.38, 2.71, 41.46], [5.52, 4.58, 40.58], [5.52, 2.71, 38.49], [7.38, 4.59, 38.48], [7.38, 2.71, 36.36], [5.52, 4.59, 35.59], [7.38, 0.84, 34.04], [5.53, 2.72, 33.24], [5.64, 0.65, 31.22], [7.38, 2.78, 31.04], [3.66, 0.83, 43.46], [1.8, 6.46, 43.15], [3.66, 6.46, 41.46], [1.8, 0.83, 40.58], [1.8, 6.46, 38.49], [3.66, 0.83, 38.48], [3.66, 6.46, 36.36], [1.8, 0.83, 35.59], [3.66, 4.57, 34.06], [1.8, 6.46, 33.37], [1.67, 4.69, 31.2], [3.65, 6.58, 31.24], [3.66, 4.59, 43.46], [1.8, 2.71, 43.15], [3.66, 2.71, 41.46], [1.8, 4.58, 40.58], [1.8, 2.71, 38.49], [3.66, 4.59, 38.48], [3.66, 2.71, 36.36], [1.8, 4.59, 35.59], [3.66, 0.85, 34.04], [1.8, 2.72, 33.24], [1.67, 0.65, 31.19], [3.66, 3.4, 31.03]], "relaxed_positions_A": [[7.34, 5.63, 6.94], [5.76, 5.65, 8.27], [1.55, 5.61, 8.2], [3.64, 5.62, 8.97], [5.79, 0.14, 9.3], [5.8, 3.64, 9.26], [1.54, 0.11, 9.2], [1.53, 3.6, 9.22], [7.4, 5.63, 9.85], [3.73, 3.89, 10.52], [3.46, 7.41, 10.47], [7.41, 3.69, 10.38], [7.36, 0.06, 10.4], [7.43, 1.88, 11.16], [1.55, 7.33, 11.76], [1.43, 4.0, 11.79], [6.2, 7.24, 11.91], [5.97, 3.97, 11.81], [3.72, 1.88, 11.57], [3.73, 5.66, 11.83], [1.72, 1.89, 12.87], [5.71, 1.87, 12.86], [1.94, 5.66, 13.22], [5.48, 5.61, 13.25], [0.0, 1.88, 14.24], [0.0, 5.63, 14.31], [2.26, 0.24, 14.37], [2.26, 3.52, 14.37], [5.17, 0.24, 14.37], [5.17, 3.52, 14.37], [3.71, 5.63, 14.97], [0.0, 3.76, 15.67], [0.0, 0.0, 15.67], [3.71, 3.76, 15.67], [3.71, 0.0, 15.67], [3.71, 1.88, 16.37], [5.17, 7.27, 16.98], [5.17, 3.99, 16.98], [2.26, 7.27, 16.98], [2.26, 3.99, 16.98], [0.0, 1.88, 17.04], [0.0, 5.63, 17.11], [5.44, 1.88, 18.12], [1.99, 1.88, 18.12], [5.7, 5.63, 18.5], [1.72, 5.63, 18.5], [3.71, 1.88, 19.51], [3.71, 5.63, 19.58], [5.97, 0.24, 19.64], [5.97, 3.52, 19.64], [1.46, 0.24, 19.64], [1.46, 3.52, 19.64], [0.0, 5.63, 20.25], [3.71, 3.76, 20.94], [3.71, 0.0, 20.94], [0.0, 3.76, 20.94], [0.0, 0.0, 20.94], [0.0, 1.88, 21.64], [1.46, 7.27, 22.25], [1.46, 3.99, 22.25], [5.97, 7.27, 22.25], [5.97, 3.99, 22.25], [3.71, 1.88, 22.31], [3.71, 5.63, 22.38], [1.76, 1.86, 23.37], [5.66, 1.9, 23.38], [2.01, 5.62, 23.8], [5.42, 5.64, 23.8], [0.0, 1.89, 24.79], [-0.0, 5.64, 25.02], [2.21, 0.21, 24.9], [2.44, 3.48, 24.81], [5.04, 0.28, 24.86], [5.21, 3.56, 24.88], [3.71, 5.64, 25.59], [7.24, 3.66, 26.13], [0.19, 0.11, 26.12], [3.67, 3.79, 26.31], [3.75, 7.48, 26.32], [3.7, 1.88, 26.97], [5.25, 7.36, 27.48], [5.31, 3.86, 27.43], [2.11, 7.44, 27.46], [2.09, 3.9, 27.39], [7.41, 1.88, 27.57], [5.45, 1.86, 28.54], [1.94, 1.91, 28.53], [3.7, 2.63, 29.78], [7.4, 0.79, 43.73], [5.55, 6.43, 43.43], [7.4, 6.43, 41.74], [5.55, 0.79, 40.86], [5.55, 6.43, 38.76], [7.41, 0.8, 38.76], [7.41, 6.43, 36.64], [5.55, 0.8, 35.87], [7.41, 4.53, 34.33], [5.57, 6.42, 33.66], [5.75, 4.63, 31.42], [7.41, 6.48, 31.4], [7.4, 4.55, 43.73], [5.55, 2.67, 43.43], [7.4, 2.67, 41.74], [5.55, 4.55, 40.86], [5.55, 2.67, 38.76], [7.41, 4.55, 38.76], [7.41, 2.67, 36.64], [5.55, 4.55, 35.87], [7.41, 0.81, 34.33], [5.57, 2.69, 33.52], [5.68, 0.64, 31.42], [7.41, 2.72, 31.23], [3.69, 0.79, 43.73], [1.83, 6.43, 43.43], [3.69, 6.43, 41.74], [1.83, 0.79, 40.86], [1.83, 6.43, 38.76], [3.69, 0.8, 38.76], [3.69, 6.43, 36.64], [1.83, 0.8, 35.87], [3.69, 4.53, 34.32], [1.81, 6.42, 33.66], [1.63, 4.62, 31.42], [3.7, 6.69, 31.6], [3.69, 4.55, 43.73], [1.83, 2.67, 43.43], [3.69, 2.67, 41.74], [1.83, 4.55, 40.86], [1.83, 2.67, 38.76], [3.69, 4.55, 38.76], [3.69, 2.67, 36.64], [1.83, 4.55, 35.87], [3.69, 0.81, 34.29], [1.81, 2.69, 33.52], [1.7, 0.64, 31.4], [3.7, 3.56, 31.11]], "largest_force_eV_per_A": 0.068}, "notes_on_the_results": {"warnings": ["Gd₃NbO₇'s bare levels, and so the dipole, are those of its partly filled plane, and may be far from a real surface's. So may the line-up, where the crystals hardly bond."]}, "run_times": ["structure search with the learned potential PET-MAD and D3 (136 atoms): 405 s on 16 vCPUs (AMD EPYC).", "r²SCAN+rVV10 potentials and edges of a bulk crystal in our DFT code (22 atoms): 8 s on 16 vCPUs (AMD EPYC).", "HSE06 band edges of a bulk crystal in our DFT code (22 atoms): 48 s on 60 vCPUs (AMD EPYC).", "r²SCAN+rVV10 relaxation of a slab in our DFT code, 4 runs (88 to 136 atoms): 223 to 3,108 s each on 16 vCPUs (AMD EPYC, Intel Xeon).", "r²SCAN+rVV10 single point of a slab in our DFT code, 4 runs (88 to 136 atoms): 249 to 2,297 s each on 16 vCPUs (AMD EPYC).", "r²SCAN+rVV10 relaxation of a slab in our DFT code, 4 runs (48 atoms): 24 to 120 s each on 16 vCPUs (AMD EPYC).", "r²SCAN+rVV10 single point of a slab in our DFT code, 3 runs (48 atoms): 15 to 25 s each on 16 vCPUs (AMD EPYC)."]}